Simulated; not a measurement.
{"material": "F-43m Li₂AgSb(110) on Pnma Sb₂Se₃(100)", "family": "junctions of semiconductors and insulators", "design": {"substrate": "Sb2Se3", "film": "Li2AgSb", "fit": 1}, "method": "One abrupt interface between two stoichiometric slabs in vacuum, at 0 K, with the film strained to the substrate. Each crystal was relaxed beforehand in r²SCAN+rVV10 in VASP. The learned potential PET-MAD ranked its faces and endings, and with D3 chose the arrangement, and but for a ferromagnet set the film's thinning and inner displacements and each slab's far face, which DFT holds as they are. r²SCAN+rVV10 in our DFT code (PAW, 480 eV, dipole correction) relaxed up to 6 Å on each side of the interface, and the same atoms of each slab alone, for up to three pairs of endings. The values are those of the pair with the highest work of separation less what its two cuts cost in the potential. Band edges are those of the unstrained bulk crystals in HSE06, plus any spin–orbit shift from r²SCAN in VASP, lined up by the atoms' potentials in each slab's middle, and followed to the interface along any field there.", "check_against_measurements": {"summary": "The valence offsets were compared with published measurements on 103 pairs, whatever face was measured, and the conduction offsets on 40, many of them derived from measured gaps. They were 0.91 and 0.93 eV off (root mean square). Half of the valence offsets were within 0.38 eV, but 19 missed by over 1 eV, and the worst by 3.9 eV. Sorted afterwards, those with a face that is said to be made neutral by a partly filled plane, or with a warning of a field, did no better than predicting no change, and those with a gap of over 6 eV were about 1.2 eV off. The work and the dipole are unchecked. About a fifth of the library was added after this comparison: most of its magnets, ordered alloys and semimetals, every crystal of over 24 atoms, and those with Pr, Nd or a noble gas.", "properties": {"valence offset": {"bar": "missed, with a mean error in a change of 0.92 eV, against a bar of 0.35 and 1.76 for predicting no change", "least_change_taken_as_resolved": "0.95 eV"}, "conduction offset": {"bar": "missed, with a mean error in a change of 0.70 eV, against a bar of 0.35 and 1.42 for predicting no change", "least_change_taken_as_resolved": "0.95 eV"}}}, "warnings": ["Nothing tests whether the two crystals would react, or whether this interface could be grown. Other faces, endings or oxygen contents can give very different values."], "caution": "Some of these results are doubtful; see the notes after them.", "substrate": {"formula": "Sb2Se3", "space_group": "Pnma", "lattice_lengths_A": [11.993, 3.991, 11.636], "face": "(100)", "cells_in_the_ending": 1, "outer_planes_before_relaxing": "Se, SbSe at 0.9 Å, SbSe at 2.0 Å, SbSe at 3.0 Å", "hse06_gap_eV": 1.34, "spin_orbit_coupling_included": true, "bare_ionisation_energy_eV": 5.47, "bare_electron_affinity_eV": 4.13}, "film": {"formula": "Li2AgSb", "space_group": "F-43m", "lattice_lengths_A": [6.583, 6.583, 6.583], "face": "(110)", "cells_in_the_ending": 1, "outer_planes_before_relaxing": "Li₂AgSb, Li₂AgSb at 2.3 Å", "hse06_gap_eV": 0.67, "spin_orbit_coupling_included": true, "bare_ionisation_energy_eV": 3.05, "bare_electron_affinity_eV": 2.39}, "fit": "3 cells of Li₂AgSb(110) on 2 of Sb₂Se₃(100), with [1-1-2] along [010], in 92.9 Å² and 200 atoms; the film is strained by +2.1% and −1.0% in the plane and +0.1% along its normal", "values": {"valence_offset_eV": 1.53, "conduction_offset_eV": 0.86, "work_of_separation_J_per_m2": 0.46, "shortest_distance_across_A": 2.42, "interface_dipole_eV": -0.89, "alignment": "a broken gap (type III), with the lower conduction edge in Sb₂Se₃ and the higher valence edge in Li₂AgSb"}, "standard_errors": {"valence_offset_eV": 0.2, "conduction_offset_eV": 0.2}, "definitions": {"valence_offset_eV": "The film's valence edge less the substrate's.", "conduction_offset_eV": "The film's conduction edge less the substrate's.", "work_of_separation_J_per_m2": "The energy to part the interface into two relaxed slabs, with the film still strained.", "shortest_distance_across_A": "The shortest distance between an atom of the substrate and one of the film.", "interface_dipole_eV": "How far joining raises the film's levels against the substrate's, from where a common vacuum level puts them.", "standard_errors": "Rough allowances for tied endings, a field in a slab or charge in r²SCAN's bands. They aren't statistical, and leave out the method's own error."}, "search": ["the learned potential PET-MAD, with D3's dispersion, relaxed 32 placings, and has a work of separation of 0.59 J/m² for this one", "Sb₂Se₃ ends, before relaxing and in one cell of its face, in Se, SbSe at 0.9 Å, SbSe at 2.0 Å, SbSe at 3.0 Å", "Li₂AgSb ends, before relaxing and in one cell of its face, in Li₂AgSb, Li₂AgSb at 2.3 Å"], "other_endings": [], "bonding": "shortest distance across 2.42 Å (Li–Se, the film's atom first); contacts within 1.17 times their covalent radii and 0.7 Å of both atoms' shortest: Li–Se 7.5 per nm² at 2.42–2.74 Å, Ag–Se 1.1 per nm² at 2.85 Å, Ag–Sb 1.1 per nm² at 2.89 Å, Sb–Sb 1.1 per nm² at 3.07 Å", "structure": {"cell_A": [[7.983, 0.0, 0.0], [0.0, 11.636, 0.0], [0.0, 0.0, 60.48]], "symbols": "Se Sb Se Se Sb Sb Se Se Sb Se Se Sb Se Se Sb Sb Se Se Sb Se Se Sb Se Se Sb Sb Se Se Sb Se Se Sb Se Se Sb Sb Se Se Sb Se Se Sb Se Se Sb Sb Se Se Sb Se Se Sb Se Se Sb Sb Se Se Sb Se Se Sb Se Se Sb Sb Se Se Sb Se Se Sb Se Se Sb Sb Se Se Sb Se Li Li Ag Sb Li Li Ag Sb Li Li Ag Sb Li Li Ag Sb Li Li Ag Sb Li Li Ag Sb Li Li Ag Sb Li Li Ag Sb Li Li Ag Sb Li Li Ag Sb Li Li Ag Sb Li Li Ag Sb Li Li Ag Sb Li Li Ag Sb Li Li Ag Sb Li Li Ag Sb Li Li Ag Sb Li Li Ag Sb Li Li Ag Sb Li Li Ag Sb Li Li Ag Sb Li Li Ag Sb Li Li Ag Sb Li Li Ag Sb Li Li Ag Sb Li Li Ag Sb Li Li Ag Sb Li Li Ag Sb Li Li Ag Sb Li Li Ag Sb", "substrate_atoms": 80, "positions_from_the_learned_potential_A": [[0.99, 2.22, 6.95], [2.99, 0.53, 7.83], [2.99, 5.28, 7.77], [1.0, 10.08, 8.95], [0.99, 4.04, 9.02], [2.99, 7.88, 9.93], [2.99, 1.49, 10.21], [0.99, 6.42, 11.04], [0.99, 11.21, 11.28], [2.99, 9.39, 12.1], [1.0, 3.57, 13.06], [2.99, 5.38, 13.84], [2.99, 0.63, 14.05], [1.0, 7.3, 14.94], [1.0, 2.0, 15.22], [2.99, 9.64, 15.94], [2.99, 4.33, 16.22], [1.0, 11.0, 17.11], [1.0, 6.26, 17.32], [2.99, 8.07, 18.1], [1.0, 2.25, 19.06], [2.99, 0.44, 19.83], [2.99, 5.18, 20.05], [1.0, 10.15, 20.94], [1.0, 3.82, 21.22], [2.99, 7.81, 21.94], [2.99, 1.49, 22.22], [1.0, 6.45, 23.11], [1.0, 11.2, 23.32], [2.99, 9.39, 24.1], [0.93, 3.65, 25.06], [2.95, 5.62, 25.94], [3.0, 0.8, 26.02], [1.08, 7.41, 26.99], [1.04, 2.02, 27.23], [3.07, 9.23, 27.65], [3.02, 4.24, 28.23], [0.88, 11.36, 29.05], [1.15, 6.27, 29.57], [2.98, 8.25, 30.1], [4.99, 2.22, 6.95], [6.98, 0.53, 7.83], [6.98, 5.28, 7.77], [4.99, 10.08, 8.95], [4.98, 4.04, 9.02], [6.98, 7.88, 9.93], [6.98, 1.49, 10.21], [4.99, 6.42, 11.04], [4.98, 11.21, 11.28], [6.99, 9.39, 12.1], [4.99, 3.57, 13.06], [6.99, 5.38, 13.84], [6.99, 0.63, 14.05], [4.99, 7.3, 14.94], [4.99, 2.0, 15.22], [6.99, 9.64, 15.94], [6.99, 4.33, 16.22], [4.99, 11.0, 17.11], [4.99, 6.26, 17.32], [6.99, 8.07, 18.1], [4.99, 2.25, 19.06], [6.99, 0.44, 19.83], [6.99, 5.18, 20.05], [4.99, 10.15, 20.94], [4.99, 3.82, 21.22], [6.99, 7.81, 21.94], [6.99, 1.49, 22.22], [4.99, 6.45, 23.11], [4.99, 11.2, 23.32], [6.99, 9.39, 24.1], [5.04, 3.61, 25.1], [6.99, 5.28, 25.77], [6.94, 0.62, 26.09], [4.91, 7.35, 27.1], [4.89, 2.14, 27.29], [6.96, 10.09, 27.79], [6.97, 4.36, 28.34], [4.96, 10.99, 29.22], [5.13, 5.93, 29.54], [6.95, 7.79, 30.14], [1.28, 11.11, 53.44], [6.31, 0.22, 53.19], [6.23, 8.85, 53.09], [1.09, 2.23, 53.53], [5.01, 10.84, 51.08], [2.36, 0.18, 50.93], [7.83, 1.27, 51.1], [7.8, 10.0, 51.11], [1.11, 10.92, 48.74], [6.44, 0.26, 48.74], [6.44, 8.97, 48.74], [1.11, 2.2, 48.74], [2.44, 3.16, 46.41], [2.44, 0.26, 46.41], [7.77, 1.22, 46.41], [7.76, 9.96, 46.41], [1.11, 10.92, 44.08], [6.44, 0.26, 44.08], [6.44, 8.97, 44.08], [1.11, 2.2, 44.08], [5.1, 10.92, 41.75], [2.44, 0.26, 41.75], [7.77, 1.22, 41.75], [7.76, 9.96, 41.75], [1.11, 10.92, 39.42], [6.44, 0.26, 39.42], [6.44, 8.97, 39.42], [1.11, 2.2, 39.42], [5.1, 10.92, 37.09], [2.44, 0.26, 37.09], [7.77, 1.22, 37.09], [7.76, 9.96, 37.09], [1.23, 11.14, 34.66], [6.21, 11.6, 34.59], [6.35, 8.88, 34.78], [1.23, 2.33, 34.87], [6.85, 0.34, 30.55], [2.02, 10.64, 31.06], [7.72, 1.28, 32.91], [7.73, 10.14, 32.65], [3.94, 7.23, 53.44], [0.99, 7.97, 53.19], [0.91, 4.97, 53.09], [3.75, 9.98, 53.53], [7.67, 6.96, 51.08], [5.02, 7.94, 50.93], [2.51, 9.02, 51.1], [2.47, 6.12, 51.11], [3.77, 7.04, 48.74], [1.11, 8.01, 48.74], [1.12, 5.1, 48.74], [3.77, 9.96, 48.74], [5.1, 10.92, 46.41], [5.1, 8.01, 46.41], [2.45, 8.97, 46.41], [2.44, 6.08, 46.41], [3.77, 7.04, 44.08], [1.11, 8.01, 44.08], [1.12, 5.1, 44.08], [3.77, 9.96, 44.08], [7.76, 7.04, 41.75], [5.1, 8.01, 41.75], [2.45, 8.97, 41.75], [2.44, 6.08, 41.75], [3.77, 7.04, 39.42], [1.11, 8.01, 39.42], [1.12, 5.1, 39.42], [3.77, 9.96, 39.42], [7.76, 7.04, 37.09], [5.1, 8.01, 37.09], [2.45, 8.97, 37.09], [2.44, 6.08, 37.09], [3.81, 7.17, 34.48], [0.96, 8.11, 34.97], [1.0, 5.15, 34.9], [3.77, 10.0, 34.73], [7.58, 7.34, 32.52], [5.3, 9.46, 31.39], [2.17, 8.67, 32.83], [2.19, 5.86, 32.47], [6.6, 3.35, 53.44], [3.65, 4.09, 53.19], [3.57, 1.09, 53.09], [6.41, 6.1, 53.53], [2.34, 3.08, 51.08], [7.68, 4.06, 50.93], [5.17, 5.15, 51.1], [5.13, 2.24, 51.11], [6.43, 3.16, 48.74], [3.77, 4.14, 48.74], [3.78, 1.22, 48.74], [6.43, 6.08, 48.74], [7.76, 7.04, 46.41], [7.77, 4.14, 46.41], [5.11, 5.1, 46.41], [5.1, 2.2, 46.41], [6.43, 3.16, 44.08], [3.77, 4.14, 44.08], [3.78, 1.22, 44.08], [6.43, 6.08, 44.08], [2.44, 3.16, 41.75], [7.77, 4.14, 41.75], [5.11, 5.1, 41.75], [5.1, 2.2, 41.75], [6.43, 3.16, 39.42], [3.77, 4.14, 39.42], [3.78, 1.22, 39.42], [6.43, 6.08, 39.42], [2.44, 3.16, 37.09], [7.77, 4.14, 37.09], [5.11, 5.1, 37.09], [5.1, 2.2, 37.09], [6.36, 3.03, 34.73], [3.69, 4.22, 34.79], [3.88, 1.32, 34.57], [6.34, 6.05, 34.73], [2.64, 2.97, 32.38], [7.64, 4.19, 32.61], [4.88, 4.97, 32.42], [5.27, 2.24, 32.18]], "relaxed_positions_A": [[0.99, 2.22, 6.95], [2.99, 0.53, 7.83], [2.99, 5.28, 7.77], [1.0, 10.08, 8.95], [0.99, 4.04, 9.02], [2.99, 7.88, 9.93], [2.99, 1.49, 10.21], [0.99, 6.42, 11.04], [0.99, 11.21, 11.28], [2.99, 9.39, 12.1], [1.0, 3.57, 13.06], [2.99, 5.38, 13.84], [2.99, 0.63, 14.05], [1.0, 7.3, 14.94], [1.0, 2.0, 15.22], [2.99, 9.64, 15.94], [2.99, 4.33, 16.22], [1.0, 11.0, 17.11], [1.0, 6.26, 17.32], [2.99, 8.07, 18.1], [1.0, 2.25, 19.06], [2.99, 0.44, 19.83], [2.99, 5.18, 20.05], [1.0, 10.15, 20.94], [1.0, 3.82, 21.22], [2.99, 7.81, 21.94], [2.99, 1.49, 22.22], [1.0, 6.45, 23.11], [1.0, 11.2, 23.32], [2.99, 9.39, 24.1], [0.88, 3.63, 24.99], [2.96, 5.62, 26.02], [2.98, 0.74, 25.94], [1.1, 7.38, 27.02], [1.04, 2.02, 27.15], [3.09, 9.17, 27.65], [2.98, 4.16, 28.24], [0.85, 11.46, 29.09], [1.2, 6.29, 29.7], [2.95, 8.27, 30.16], [4.99, 2.22, 6.95], [6.98, 0.53, 7.83], [6.98, 5.28, 7.77], [4.99, 10.08, 8.95], [4.98, 4.04, 9.02], [6.98, 7.88, 9.93], [6.98, 1.49, 10.21], [4.99, 6.42, 11.04], [4.98, 11.21, 11.28], [6.99, 9.39, 12.1], [4.99, 3.57, 13.06], [6.99, 5.38, 13.84], [6.99, 0.63, 14.05], [4.99, 7.3, 14.94], [4.99, 2.0, 15.22], [6.99, 9.64, 15.94], [6.99, 4.33, 16.22], [4.99, 11.0, 17.11], [4.99, 6.26, 17.32], [6.99, 8.07, 18.1], [4.99, 2.25, 19.06], [6.99, 0.44, 19.83], [6.99, 5.18, 20.05], [4.99, 10.15, 20.94], [4.99, 3.82, 21.22], [6.99, 7.81, 21.94], [6.99, 1.49, 22.22], [4.99, 6.45, 23.11], [4.99, 11.2, 23.32], [6.99, 9.39, 24.1], [5.02, 3.57, 25.1], [6.97, 5.21, 25.88], [6.91, 0.59, 26.06], [4.91, 7.39, 27.03], [4.85, 2.1, 27.27], [7.0, 10.12, 27.85], [6.98, 4.23, 28.4], [4.96, 10.97, 29.23], [5.19, 5.8, 29.67], [6.95, 7.74, 30.19], [1.28, 11.15, 53.51], [6.31, 0.25, 53.26], [6.23, 8.89, 53.16], [1.09, 2.26, 53.59], [5.0, 10.88, 51.15], [2.36, 0.22, 51.0], [7.83, 1.31, 51.17], [7.79, 10.04, 51.18], [1.11, 10.96, 48.81], [6.43, 0.3, 48.81], [6.44, 9.01, 48.81], [1.11, 2.24, 48.81], [2.44, 3.2, 46.48], [2.44, 0.3, 46.48], [7.77, 1.26, 46.48], [7.76, 10.0, 46.48], [1.11, 10.96, 44.15], [6.43, 0.3, 44.14], [6.44, 9.01, 44.15], [1.11, 2.24, 44.15], [5.1, 10.96, 41.81], [2.44, 0.3, 41.81], [7.77, 1.26, 41.82], [7.76, 10.0, 41.82], [1.11, 10.96, 39.48], [6.43, 0.3, 39.48], [6.44, 9.01, 39.48], [1.11, 2.24, 39.48], [5.1, 10.96, 37.15], [2.44, 0.3, 37.15], [7.77, 1.26, 37.15], [7.76, 10.0, 37.15], [1.24, 11.16, 34.72], [6.25, 11.56, 34.7], [6.34, 8.86, 34.84], [1.26, 2.36, 34.9], [6.81, 0.34, 30.62], [1.97, 10.61, 31.07], [7.72, 1.29, 32.97], [7.73, 10.14, 32.7], [3.94, 7.27, 53.51], [0.99, 8.01, 53.26], [0.91, 5.01, 53.16], [3.75, 10.02, 53.59], [7.66, 7.0, 51.15], [5.02, 7.97, 51.0], [2.51, 9.06, 51.17], [2.47, 6.16, 51.18], [3.77, 7.08, 48.81], [1.11, 8.05, 48.81], [1.11, 5.13, 48.81], [3.77, 10.0, 48.81], [5.1, 10.96, 46.48], [5.1, 8.05, 46.48], [2.45, 9.01, 46.48], [2.44, 6.12, 46.48], [3.77, 7.08, 44.15], [1.11, 8.05, 44.14], [1.11, 5.13, 44.15], [3.77, 10.0, 44.15], [7.76, 7.08, 41.81], [5.1, 8.05, 41.81], [2.45, 9.01, 41.82], [2.44, 6.12, 41.82], [3.77, 7.08, 39.48], [1.11, 8.05, 39.48], [1.11, 5.13, 39.48], [3.77, 10.0, 39.48], [7.76, 7.08, 37.15], [5.1, 8.05, 37.15], [2.45, 9.01, 37.15], [2.44, 6.12, 37.15], [3.83, 7.21, 34.57], [0.97, 8.15, 35.06], [0.98, 5.18, 34.98], [3.78, 10.04, 34.79], [7.59, 7.33, 32.6], [5.29, 9.43, 31.47], [2.2, 8.69, 32.88], [2.24, 5.86, 32.56], [6.6, 3.39, 53.51], [3.65, 4.13, 53.26], [3.57, 1.13, 53.16], [6.41, 6.14, 53.59], [2.34, 3.12, 51.15], [7.68, 4.1, 51.0], [5.17, 5.18, 51.17], [5.13, 2.28, 51.18], [6.43, 3.2, 48.81], [3.77, 4.17, 48.81], [3.78, 1.26, 48.81], [6.43, 6.12, 48.81], [7.76, 7.08, 46.48], [7.76, 4.17, 46.48], [5.11, 5.13, 46.48], [5.1, 2.24, 46.48], [6.43, 3.2, 44.15], [3.77, 4.17, 44.14], [3.78, 1.26, 44.15], [6.43, 6.12, 44.15], [2.44, 3.2, 41.81], [7.76, 4.17, 41.81], [5.11, 5.13, 41.82], [5.1, 2.24, 41.82], [6.43, 3.2, 39.48], [3.77, 4.17, 39.48], [3.78, 1.26, 39.48], [6.43, 6.12, 39.48], [2.44, 3.2, 37.15], [7.76, 4.17, 37.15], [5.11, 5.13, 37.15], [5.1, 2.24, 37.15], [6.38, 3.04, 34.8], [3.69, 4.23, 34.86], [3.89, 1.32, 34.64], [6.32, 6.03, 34.78], [2.64, 2.96, 32.39], [7.65, 4.17, 32.65], [4.95, 5.01, 32.44], [5.27, 2.25, 32.21]], "largest_force_eV_per_A": 0.049}, "notes_on_the_results": {"known_limit": "The crystals have begun to react or mix, which the values include, where atoms have lost at least half of their shortest bonds to their own crystal and are bonded to the other: 1 Li of Li₂AgSb (from Ag to Se). Our DFT code often warns that a k-mesh, which is shifted off Γ, lacks the crystal's symmetry. For 107 bulk crystals with that warning, the HSE06 gaps were within 0.1 eV of VASP's. Its effect on the slabs is untested.", "warnings": ["The slab of Li₂AgSb carries a field, by which its levels are put 0.14 eV higher at the interface than in its middle. The values are less sure for that.", "In r²SCAN's narrower gaps the two crystals' bands overlap, so charge that passes between them may make the offsets too small.", "The interface has rearranged, moving an atom of Li in Li₂AgSb by 2.7 Å. The work includes that, and another search could end elsewhere."]}, "run_times": ["structure search with the learned potential PET-MAD and D3 (200 atoms): 367 s on 16 vCPUs (AMD EPYC).", "r²SCAN+rVV10 potentials and edges of a bulk crystal in our DFT code, 2 runs (4 to 20 atoms): 6 to 27 s each on 16 vCPUs (AMD EPYC).", "HSE06 band edges of a bulk crystal in our DFT code, 2 runs (4 to 20 atoms): 9 to 43 s each on 16 vCPUs (AMD EPYC).", "r²SCAN+rVV10 relaxation of a slab in our DFT code, 3 runs (80 to 200 atoms): 116 to 1,109 s each on 16 vCPUs (AMD EPYC, Intel Xeon).", "r²SCAN+rVV10 single point of a slab in our DFT code, 3 runs (80 to 200 atoms): 68 to 443 s each on 16 vCPUs (AMD EPYC)."]}